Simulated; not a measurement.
{"reaction": "Si(CH3)3(N(CH3)2) + SiH3NHSiH3 → Si(CH3)3(N(SiH3)2) + HN(CH3)2", "site": "SiH3NHSiH3 stands for an imide bridge. The surface is silicon nitride.", "what": "Exchange. It breaks Si–N and H–N, and makes Si–N and H–N.", "about": "In area-selective deposition, unwanted growth often starts at a few sites or flaws of the surface that should stay bare. This is one first reaction at such a site, of a precursor, a fragment of one, an inhibitor, a co-reactant or a by-product. The second reactant is a small molecule that stands for one site of a surface, and its other groups only cap the bonds that would go on into the solid. It's free in the gas, so it lacks the solid's stiffness, crowding and neighbouring sites, and a cap that bends round and binds can set a value or a trend. Each molecule is taken as a monomer, though some dimerise, as many of Al's do. The entropies and rates are those of two free molecules, so they don't give a chance of sticking to a surface. The reaction was listed by rule, so the same pair may react faster in another way, and its molecules may never have been made. A complex may be held by a cap, and needn't be the lowest. Formulas show which atoms were joined at the start, and no multiple bonds.", "method": {"program": "PySCF 2.15.1, in Gaussian basis sets with density fitting. Elements beyond Kr have scalar-relativistic core potentials, and lighter ones no relativity.", "search": "The learned potential OrbMol-v2 searched each molecule's shapes, conformers and spins. It sought the path from random guesses with the bonds half made, and by drawing the free molecules together, and followed each saddle down on both sides. Isomers of one complex are taken to interconvert freely.", "structures": "The lowest few forms of each molecule and the lowest path's saddles were relaxed in ωB97X-D3(BJ), in def2-TZVP with def2-SVP on C and H. So were that path's intermediates, and the reactants' complex and the deepest one where the potential binds them by over 34 kJ/mol, in one whole spin. That functional also gave the harmonic vibrations (by finite differences), the dipoles, the Mayer bond orders and the Hirshfeld charges, whose free atoms are spherical, spin-restricted Hartree–Fock ones.", "energies": "Single points on those structures in def2-TZVPD, with no counterpoise correction. ωB97M-V is the main method, and each molecule has the spin that is lowest in it. Open shells are unrestricted, and so is a singlet saddle, pair's complex or molecule with a partly filled d shell, where ωB97X-D3(BJ) finds that lower. Those states were tested for stability only in that functional, from which the others start. The d⁰ molecules of Cr, Ru and Os were tested too, unless a doubt says otherwise, but are taken as open shells only where all four functionals prefer that by 8 kJ/mol or more, since exact exchange favours it. Other singlet molecules are restricted and untested. r²SCAN has no exact exchange, and usually puts barriers too low. Spin–orbit coupling is left out, but for the levels of free O, OH and halogen atoms, which are from separate first-order PBE0 runs in our DFT code.", "CCSD(T)": "On restricted Hartree–Fock orbitals with a frozen core, in def2-TZVPP, plus MP2's change on going to def2-QZVPP. It isn't extrapolated to a complete basis. Transition metals' outer s and p shells, and the d shells of Ga to Br and In to I, are correlated in these valence bases with no counterpoise correction, which overbinds their saddles and complexes (by up to 26 kJ/mol, or 39%, in a few tests in MP2).", "thermal_terms": "Ideal gases at 1 bar, of rigid rotors with unscaled harmonic vibrations, each in one conformer. The entropy of modes under about 100 cm⁻¹ is damped by Grimme's formula. All the methods share these terms.", "rates": "Transition-state theory from the free reactants over each saddle, with Eckart's tunnelling. That is in series with their meeting, as hard spheres 5 Å across, and with the products' parting, by detailed balance with such a meeting (or for a single product, with its falling apart at kT/h). They're forward rates, in the limit of high pressure, with any complex in a steady state. An error of 10 kJ/mol changes one eightfold at 300 °C. The shared entropies' error can be tenfold too, and isn't in the spread."}, "known_errors": ["Against measurements on small molecules, ωB97M-V missed three of our five marks. Its reaction enthalpies are off by 7 kJ/mol on average (8%) in 27 cases with no transition metal, which passed, and by 20 (24%) in 14 with one, which missed. Its 16 rates of abstraction are off threefold on average, which passed. Its 12 other rates are off twentyfold, and their changes between like cases by 106%, which missed. The worst are its only two of transition metals: Ti(NMe2)4 with NH3 is ten million times too slow, for no known reason, and Fe(CO)4 with H2, which changes spin, 20,000 times too fast. Its 20 activation energies are off by 7 kJ/mol (42%), which missed. In that order CCSD(T), which lacks that Ti case, is off by 6%, 16%, elevenfold, eightfold and 21%. Four more cases have no calculated rate. Nearly all the rates are of silanes and germanes, and none is of Mo, W, Ru, Rh or Ir, nor of an exchange between centres, a silylation, an addition to an oxo or a transfer of O.", "In 47 random cases with a rate, most of them small, a separate search from other random starts gave one over ten times higher in 1 (2%), by 300,000 times, and over ten times lower in 2.", "DFT refines only the potential's lowest saddle for a stage, unless that fails. ", "No site's model was checked against a measurement on a surface. So a small difference between two sites may be chance."], "molecules": {"Si(CH3)3(N(CH3)2)": {"spin": "singlet", "reacting_bonds": ["Si–N 1.74 Å, order 1.07"], "charges_e": ["Si +0.41"], "dipole_D": 0.31, "symmetry_number": 1}, "SiH3NHSiH3": {"spin": "singlet", "reacting_bonds": ["H–N 1.01 Å, order 0.91"], "dipole_D": 0.92, "symmetry_number": 2}, "Si(CH3)3(N(SiH3)2)": {"spin": "singlet", "reacting_bonds": ["Si–N 1.75 Å, order 0.99"], "charges_e": ["Si +0.43"], "dipole_D": 1.26, "symmetry_number": 1}, "HN(CH3)2": {"spin": "singlet", "reacting_bonds": ["H–N 1.01 Å, order 0.98"], "dipole_D": 1.07, "symmetry_number": 1}}, "reaction_enthalpy_at_298_K_kJ_mol": {"ωB97M-V": -18.6, "PW6B95-D3(BJ)": -22.0, "PBE0-D3(BJ)": -21.0, "r²SCAN-D4": -19.2, "CCSD(T)": -17.8, "range": "4.2 kJ/mol, 21% of their mean size", "signs": "agree"}, "of_which_zero_point_kJ_mol": 4.8, "reaction_entropy_at_298_K_J_mol_K": -14.3, "ωB97M-V_reaction_free_energy_at_1_bar_kJ_mol": {"100 °C": -13.7, "200 °C": -12.8, "300 °C": -11.9, "400 °C": -11.1}, "paths": [{"whole_spin": "singlet", "tries": 192, "path": "The lowest found. A lower one may exist.", "stages": [{"saddle_between": "the reactants' complex and the products' complex, by descents on the potential, whose saddle is like this one", "imaginary_mode_cm-1": "146i", "enthalpy_over_the_free_reactants_at_298_K_kJ_mol": {"ωB97M-V": 99.0, "PW6B95-D3(BJ)": 95.1, "PBE0-D3(BJ)": 94.6, "r²SCAN-D4": 98.1, "range": "4.4 kJ/mol, 5% of their mean size", "signs": "agree"}, "of_which_zero_point_kJ_mol": 15.2, "entropy_at_298_K_J_mol_K": -217.3, "parting": ["Si–N 1.94 Å, order 0.71", "H–N 1.84 Å, order 0.09"], "forming": ["Si–N 2.33 Å, order 0.41", "H–N 1.03 Å, order 0.87"], "charge_on_the_first_reactants_atoms_e": 0.37, "structure_Å": "C 0.00 0.00 0.00; H 0.89 0.64 0.06; H 0.27 -1.02 0.31; H -0.37 -0.02 -1.03; N -1.05 0.54 0.90; C -2.18 -0.39 1.05; H -2.96 0.07 1.67; H -2.60 -0.63 0.06; H -1.84 -1.32 1.53; Si -1.52 2.37 0.49; C -2.54 1.87 -1.06; H -3.46 1.30 -0.83; H -2.87 2.80 -1.54; H -1.98 1.31 -1.83; C -2.87 3.16 1.51; H -2.48 4.00 2.09; H -3.68 3.51 0.85; H -3.32 2.45 2.23; C -0.22 3.45 -0.31; H 0.01 4.31 0.33; H 0.73 2.92 -0.48; H -0.57 3.80 -1.29; Si 1.43 2.88 2.36; H 2.17 2.13 1.29; H 1.68 4.32 2.07; H 2.14 2.58 3.64; N -0.21 2.43 2.41; H -0.60 0.74 1.81; Si -0.98 2.27 3.92; H -1.99 1.16 3.85; H -0.04 1.91 5.02; H -1.74 3.47 4.39"}]}], "rates": {"°C": [100, 200, 300, 400], "log10_rate_constant_cm3_per_molecule_and_s": {"ωB97M-V": [-31.6, -28.4, -26.3, -24.9], "PW6B95-D3(BJ)": [-31.0, -28.0, -26.0, -24.5], "PBE0-D3(BJ)": [-31.0, -27.9, -25.9, -24.5], "r²SCAN-D4": [-31.5, -28.3, -26.3, -24.8], "range": [0.6, 0.5, 0.4, 0.4]}, "ωB97M-V_log10_chance_per_collision": [-22.1, -19.0, -17.0, -15.5], "ωB97M-V_limited_at_300_°C_by": "a saddle", "ωB97M-V_tunnelling_factor_at_the_highest_saddle": [1.0, 1.0, 1.0, 1.0]}, "run_times": ["search over shapes, conformers and spins, with the learned potential OrbMol-v2, 4 runs (10 to 22 atoms): 15 to 74 s each on 4 vCPUs (AMD EPYC, Intel Xeon).", "ωB97X-D3(BJ) relaxations and vibrations, and single points in four functionals, in PySCF, 2 runs (22 atoms): 660 to 1,253 s each on 8 vCPUs (AMD EPYC).", "ωB97X-D3(BJ) relaxations and vibrations, and single points in four functionals, in PySCF, 2 runs (10 atoms): 95 to 154 s each on 4 vCPUs (AMD EPYC, Intel Xeon).", "search for a reaction's path, with the learned potential OrbMol-v2, 2 runs (32 atoms): 1,576 to 2,505 s each on 16 vCPUs (AMD EPYC).", "ωB97X-D3(BJ) saddle search and vibrations, and single points in four functionals, in PySCF (32 atoms): 3,005 s on 16 vCPUs (AMD EPYC).", "CCSD(T) in a triple-zeta basis, and MP2 in that and a quadruple-zeta one, in PySCF, 2 runs (22 atoms): 2,165 to 2,456 s each on 32 vCPUs (AMD EPYC).", "CCSD(T) in a triple-zeta basis, and MP2 in that and a quadruple-zeta one, in PySCF (10 atoms): 98 s on 8 vCPUs (AMD EPYC).", "CCSD(T) in a triple-zeta basis, and MP2 in that and a quadruple-zeta one, in PySCF (10 atoms): 91 s on 4 vCPUs (AMD EPYC)."]}